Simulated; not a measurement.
{"series": "Ordered monolayers: R = dodecyl; bare Cu₂O(111); 3.23 molecules per nm²", "what_changes": "the head", "about": "These values are gathered from the members' own records, and the series may have further members that aren't given here. A pair of members is compared in the methods that have both. The methods disagree on it if two put it in opposite orders, each by more than any stated margin, and it's otherwise too close to tell if one is within that margin. Signs are counted likewise. A percentage is null where the mean size is within the margin. Agreement between methods doesn't show that they're right.", "quantities": [{"quantity": "the energy of the equation, per molecule, in eV", "methods_and_checks": ["Plane-wave PAW DFT in VASP 6.6.1, at 0 K with no vibrations. rev-vdW-DF2 relaxed the structures, and r²SCAN+rVV10, optB88-vdW and BEEF-vdW are single points on those. These calculations missed our marks against measured monolayers, as their changes of work function are off by 69 to 87%, mostly too negative, and their energies are unchecked. A second, harder search of 55 random layers found a packing over 0.1 eV lower for 3 of them, by up to 0.3 eV (16%). It moved their changes of work function, which depend strongly on the packing, by about 0.14 eV (12%) on average, and by up to 1.6 eV."], "members": [{"member": "R–COOH → RCOO* + H*", "note": "Protons moved as it relaxed. In each cell the molecules have given none to the face, where by the equation they give 1. The values are of the relaxed structure. One of the face's Cu has moved by 1.4 Å under the layer, and the values include that change of the face.", "rev-vdW-DF2": -2.37, "r²SCAN+rVV10": -2.44, "optB88-vdW": -2.8, "BEEF-vdW": -2.1}, {"member": "R–NH₂ → RNH₂*", "note": "One of the face's Cu has moved by 1.4 Å under the layer, and the values include that change of the face.", "rev-vdW-DF2": -2.5, "r²SCAN+rVV10": -2.59, "optB88-vdW": -2.94, "BEEF-vdW": -2.15}, {"member": "R–OH → RO* + H*", "note": "Protons moved as it relaxed. In each cell the molecules have given none to the face, where by the equation they give 1. The values are of the relaxed structure. One of the face's Cu has moved by 1.4 Å under the layer, and the values include that change of the face.", "rev-vdW-DF2": -2.03, "r²SCAN+rVV10": -2.12, "optB88-vdW": -2.47, "BEEF-vdW": -1.75}, {"member": "R–SH → RS* + H*", "note": "One of the face's Cu has moved by 1.6 Å under the layer, and the values include that change of the face.", "rev-vdW-DF2": -2.54, "r²SCAN+rVV10": -2.73, "optB88-vdW": -2.95, "BEEF-vdW": -2.23}, {"member": "R–SO₃H → RSO₃* + H*", "note": "One of the face's Cu has moved by 1.5 Å under the layer, and the values include that change of the face.", "rev-vdW-DF2": -2.91, "r²SCAN+rVV10": -3.09, "optB88-vdW": -3.43, "BEEF-vdW": -2.7}], "agreement": {"margin": 0.1, "all methods": {"on_each_member's_sign": {"agree": 5, "disagree": 0}, "on_each_pair's_order": {"agree": 8, "disagree": 0, "too_close_to_tell": 2}}, "r²SCAN+rVV10 against rev-vdW-DF2": {"on_each_member's_sign": {"agree": 5, "disagree": 0}, "on_each_pair's_order": {"agree": 9, "disagree": 0, "too_close_to_tell": 1}, "mean_difference": -0.124, "mean_absolute_difference_as_percent_of_the_mean_size": 5.0, "mean_absolute_difference_in_changes_between_members_as_percent_of_their_mean_size": 17.1}, "optB88-vdW against rev-vdW-DF2": {"on_each_member's_sign": {"agree": 5, "disagree": 0}, "on_each_pair's_order": {"agree": 9, "disagree": 0, "too_close_to_tell": 1}, "mean_difference": -0.448, "mean_absolute_difference_as_percent_of_the_mean_size": 18.1, "mean_absolute_difference_in_changes_between_members_as_percent_of_their_mean_size": 11.9}, "BEEF-vdW against rev-vdW-DF2": {"on_each_member's_sign": {"agree": 5, "disagree": 0}, "on_each_pair's_order": {"agree": 8, "disagree": 0, "too_close_to_tell": 2}, "mean_difference": 0.284, "mean_absolute_difference_as_percent_of_the_mean_size": 11.5, "mean_absolute_difference_in_changes_between_members_as_percent_of_their_mean_size": 16.6}}}, {"quantity": "the change of work function, in eV", "methods_and_checks": ["Plane-wave PAW DFT in VASP 6.6.1, at 0 K with no vibrations. rev-vdW-DF2 relaxed the structures, and r²SCAN+rVV10, optB88-vdW and BEEF-vdW are single points on those. These calculations missed our marks against measured monolayers, as their changes of work function are off by 69 to 87%, mostly too negative, and their energies are unchecked. A second, harder search of 55 random layers found a packing over 0.1 eV lower for 3 of them, by up to 0.3 eV (16%). It moved their changes of work function, which depend strongly on the packing, by about 0.14 eV (12%) on average, and by up to 1.6 eV."], "members": [{"member": "R–COOH → RCOO* + H*", "note": "Protons moved as it relaxed. In each cell the molecules have given none to the face, where by the equation they give 1. The values are of the relaxed structure. One of the face's Cu has moved by 1.4 Å under the layer, and the values include that change of the face.", "rev-vdW-DF2": -1.04, "r²SCAN+rVV10": -1.07, "optB88-vdW": -1.03, "BEEF-vdW": -0.93}, {"member": "R–NH₂ → RNH₂*", "note": "One of the face's Cu has moved by 1.4 Å under the layer, and the values include that change of the face.", "rev-vdW-DF2": -2.33, "r²SCAN+rVV10": -2.37, "optB88-vdW": -2.35, "BEEF-vdW": -2.29}, {"member": "R–OH → RO* + H*", "note": "Protons moved as it relaxed. In each cell the molecules have given none to the face, where by the equation they give 1. The values are of the relaxed structure. One of the face's Cu has moved by 1.4 Å under the layer, and the values include that change of the face.", "rev-vdW-DF2": -1.82, "r²SCAN+rVV10": -1.86, "optB88-vdW": -1.83, "BEEF-vdW": -1.77}, {"member": "R–SH → RS* + H*", "note": "One of the face's Cu has moved by 1.6 Å under the layer, and the values include that change of the face.", "rev-vdW-DF2": -1.24, "r²SCAN+rVV10": -1.22, "optB88-vdW": -1.24, "BEEF-vdW": -1.13}, {"member": "R–SO₃H → RSO₃* + H*", "note": "One of the face's Cu has moved by 1.5 Å under the layer, and the values include that change of the face.", "rev-vdW-DF2": -0.87, "r²SCAN+rVV10": -0.87, "optB88-vdW": -0.87, "BEEF-vdW": -0.71}], "agreement": {"margin": 0.3, "all methods": {"on_each_member's_sign": {"agree": 5, "disagree": 0}, "on_each_pair's_order": {"agree": 8, "disagree": 0, "too_close_to_tell": 2}}, "r²SCAN+rVV10 against rev-vdW-DF2": {"on_each_member's_sign": {"agree": 5, "disagree": 0}, "on_each_pair's_order": {"agree": 8, "disagree": 0, "too_close_to_tell": 2}, "mean_difference": -0.018, "mean_absolute_difference_as_percent_of_the_mean_size": 1.8, "mean_absolute_difference_in_changes_between_members_as_percent_of_their_mean_size": 4.3}, "optB88-vdW against rev-vdW-DF2": {"on_each_member's_sign": {"agree": 5, "disagree": 0}, "on_each_pair's_order": {"agree": 8, "disagree": 0, "too_close_to_tell": 2}, "mean_difference": -0.004, "mean_absolute_difference_as_percent_of_the_mean_size": 0.5, "mean_absolute_difference_in_changes_between_members_as_percent_of_their_mean_size": 1.9}, "BEEF-vdW against rev-vdW-DF2": {"on_each_member's_sign": {"agree": 5, "disagree": 0}, "on_each_pair's_order": {"agree": 8, "disagree": 0, "too_close_to_tell": 2}, "mean_difference": 0.094, "mean_absolute_difference_as_percent_of_the_mean_size": 6.4, "mean_absolute_difference_in_changes_between_members_as_percent_of_their_mean_size": 8.1}}}]}